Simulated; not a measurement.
{"series": "Competing phases: a (hkl) superlattice of perovskite SrTiO₃ and BaZrO₃, with 2 and 2 planes of cations in turn, stress-free", "what_changes": "the layers' plane", "about": "These values are gathered from the members' own records, and the series may have further members that aren't given here. A pair of members is compared in the methods that have both. The methods disagree on it if two put it in opposite orders, each by more than any stated margin, and it's otherwise too close to tell if one is within that margin. Signs are counted likewise. A percentage is null where the mean size is within the margin. Agreement between methods doesn't show that they're right.", "quantities": [{"quantity": "its energy over the compounds into which it could split, in meV per formula unit", "methods_and_checks": ["DFT in VASP at 0 K, in small ordered cells, from structures that the learned potential PET-MAD proposed. Each functional has its own relaxations, but for HSE06, which is on the r²SCAN+rVV10 structures. For such cells it has no check against measurements."], "members": [{"member": "(001)", "r²SCAN+rVV10": 142.0, "PBEsol": 115.9, "LDA": 137.5, "HSE06": 128.9}, {"member": "(110)", "r²SCAN+rVV10": 145.1, "PBEsol": 121.8, "LDA": 143.4, "HSE06": 126.6}, {"member": "(111)", "r²SCAN+rVV10": 166.4, "PBEsol": 143.5, "LDA": 153.8, "HSE06": 162.9}], "agreement": {"margin": 1.5, "all methods": {"on_each_member's_sign": {"agree": 3, "disagree": 0}, "on_each_pair's_order": {"agree": 2, "disagree": 1}}, "PBEsol against r²SCAN+rVV10": {"on_each_member's_sign": {"agree": 3, "disagree": 0}, "on_each_pair's_order": {"agree": 3, "disagree": 0}, "mean_difference": -24.1, "mean_absolute_difference_as_percent_of_the_mean_size": 15.9, "mean_absolute_difference_in_changes_between_members_as_percent_of_their_mean_size": 13.1}, "LDA against r²SCAN+rVV10": {"on_each_member's_sign": {"agree": 3, "disagree": 0}, "on_each_pair's_order": {"agree": 3, "disagree": 0}, "mean_difference": -6.27, "mean_absolute_difference_as_percent_of_the_mean_size": 4.1, "mean_absolute_difference_in_changes_between_members_as_percent_of_their_mean_size": 44.7}, "HSE06 against r²SCAN+rVV10": {"on_each_member's_sign": {"agree": 3, "disagree": 0}, "on_each_pair's_order": {"agree": 2, "disagree": 1}, "mean_difference": -11.7, "mean_absolute_difference_as_percent_of_the_mean_size": 7.7, "mean_absolute_difference_in_changes_between_members_as_percent_of_their_mean_size": 61.5}}}]}